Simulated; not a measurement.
{"property": "segregation of a dopant, solute or vacancy to a planar fault", "host": "Si", "host_structure": "hexagonal-diamond", "fault": "I3 (T2) stacking fault on (0 0 0 1)", "guest": "Bi on a site of Si, at a charge of +1", "series": ["Guests on sites of Si at the I3 (T2) stacking fault on (0 0 0 1) in hexagonal-diamond Si"], "definition": "A segregation energy is that of the cell with the guest at a site, less that with it at the reference, 14.6 Å from the fault's middle. A negative one means that the fault binds the guest. The cell has a uniform background of opposite charge, and no free carriers. The record is for this charge alone, which needn't be the stable one.", "method": "r²SCAN in VASP 6.6.1, with plane waves and PAW, in a fixed periodic cell of 240 sites, in which the faults lie 32 Å apart and the guest 13.3 Å from its images. The learned potential PET-MAD, which knows no charge, relaxed 24 starts, with the guest or its neighbours pushed off each site. r²SCAN relaxed every atom, from each ideal site, shaken and without symmetry. It took the PAW files Si and Bi_d, and our own optimiser moved the atoms. Any Bader charges are critic2's, on VASP's grid, and any moments are within the PAW spheres. The plane waves had a cutoff of 350 eV, with Gaussian smearing of 0.01 eV, and energies are taken to zero width. The k-mesh was 2×2×1, shifted off Γ. Each final structure was run with and without spin, unless it had closed shells and a gap of over 0.4 eV, and the lower state kept. HSE06 and PBEsol repeated the main sites as single points on r²SCAN's structures, at 350 and 350 eV. The structures were scaled by 0.999 for PBEsol, which brings the pure host to that functional's own volume. HSE06 began from r²SCAN's spin, at the one k-point (¼, ¼, ¼) and with a coarser grid for the orbitals, and its energies add r²SCAN's change from those to its own mesh and grid. There is no spin–orbit coupling, and no vibration or temperature. Neighbours are listed out to 2.87 Å, or to 1.22 times the nearest one's distance if that is more. The clean fault's and the perfect crystal's values are from smaller cells, with their own meshes and cutoffs. VASP's warning BRMIX is harmless where it comes from starting a charged cell with neutral atoms' densities.", "known_errors": "No segregation energy has been checked against a measurement. Wider or longer cells moved ten guests' energies by 0.003 eV (3%) on average, and at most by 0.019. A search with about three times the starts, and harder shakes, changed one of 32 cases drawn at random by over 0.01 eV: an interstitial H, by 0.08. None of those guests had a lone pair. Any checks and tests that are quoted were made in another program, our DFT code, on like cells. On 33 cases in semiconductors, the two programs' segregation energies differed on average by 0.005 eV (2%) in r²SCAN and 0.004 (2%) in HSE06, and at most by 0.04 of 1.5 eV.", "segregation_energy_on_the_site_nearest_the_fault's_middle_eV": {"r2SCAN": -0.012, "HSE06": -0.013, "PBEsol": -0.015}, "agreement": "The methods agree on the sign. They span 0.003, or 22% of their mean size.", "sites": [{"height_ang": -1.19, "segregation_energy_eV": {"r2SCAN": -0.012, "HSE06": -0.013, "PBEsol": -0.015}, "r2SCAN": {"without_the_guest": {"stacking": "hexagonal", "neighbours_ang": "3 Si at 2.349, 1 Si at 2.372"}, "neighbours_ang": "3 Si at 2.615, 1 Si at 2.634", "move_off_the_site_ang": 0.01, "bader_charge_e": -0.3, "gap_on_a_mesh_that_misses_the_band_edges_eV": 0.72}}, {"height_ang": -1.98, "segregation_energy_eV": {"r2SCAN": 0.062, "HSE06": 0.053, "PBEsol": 0.053}, "r2SCAN": {"without_the_guest": {"stacking": "cubic", "neighbours_ang": "4 Si at 2.350"}, "neighbours_ang": "4 Si at 2.614", "move_off_the_site_ang": 0.01, "bader_charge_e": -0.3, "gap_on_a_mesh_that_misses_the_band_edges_eV": 0.68}}, {"height_ang": -4.33, "segregation_energy_eV": {"r2SCAN": 0.062}, "r2SCAN": {"without_the_guest": {"stacking": "cubic", "neighbours_ang": "4 Si at 2.350"}, "neighbours_ang": "4 Si at 2.614", "move_off_the_site_ang": 0.01, "bader_charge_e": -0.3, "gap_on_a_mesh_that_misses_the_band_edges_eV": 0.7}}, {"height_ang": -5.13, "segregation_energy_eV": {"r2SCAN": -0.004}, "r2SCAN": {"without_the_guest": {"stacking": "hexagonal", "neighbours_ang": "3 Si at 2.349, 1 Si at 2.371"}, "neighbours_ang": "3 Si at 2.613, 1 Si at 2.629", "move_off_the_site_ang": 0.01, "bader_charge_e": -0.3, "gap_on_a_mesh_that_misses_the_band_edges_eV": 0.76}}, {"height_ang": -13.83, "segregation_energy_eV": {"r2SCAN": -0.001}, "r2SCAN": {"without_the_guest": {"stacking": "hexagonal", "neighbours_ang": "3 Si at 2.351, 1 Si at 2.369"}, "neighbours_ang": "3 Si at 2.617, 1 Si at 2.626", "move_off_the_site_ang": 0.02, "bader_charge_e": -0.3, "gap_on_a_mesh_that_misses_the_band_edges_eV": 0.79}}, {"height_ang": 14.63, "role": "the reference", "stands_at_eV": 0.0, "r2SCAN": {"without_the_guest": {"stacking": "hexagonal", "neighbours_ang": "3 Si at 2.351, 1 Si at 2.369"}, "neighbours_ang": "3 Si at 2.617, 1 Si at 2.626", "move_off_the_site_ang": 0.02, "bader_charge_e": -0.3, "gap_on_a_mesh_that_misses_the_band_edges_eV": 0.8}}], "clean_fault_r2SCAN": {"energy_mJ_per_m2": -84.4, "expansion_along_the_normal_ang": -0.052, "volume_for_each_site_ang3": 20.08}, "perfect_crystal_r2SCAN": {"space_group": "P6_3/mmc (194)", "unstrained_cell_to_which_the_indices_refer": {"a_ang": 3.829, "b_ang": 3.829, "c_ang": 6.337, "alpha": 90.0, "beta": 90.0, "gamma": 120.0}, "bulk_modulus_at_fixed_shape_and_sites_GPa": 97, "unstrained_gap_on_its_own_denser_mesh_eV": 0.62}, "structures_r2SCAN": {"about": "The atoms are those nearest the guest, in Å from it, with z along the fault's normal.", "cell_ang": [[11.487, -6.632, 0.0], [0.0, 13.264, 0.0], [0.0, 0.0, 31.632]], "at_a_height_of_-1.19_ang": ["Bi 0.000 0.000 0.000", "Si -2.127 -1.228 -0.895", "Si -0.001 2.456 -0.896", "Si 2.128 -1.228 -0.895", "Si -0.001 0.000 2.634", "Si 1.950 3.365 -0.004", "Si 3.889 0.007 -0.004", "Si -1.939 -3.372 -0.004", "Si 1.939 -3.372 -0.004", "Si -3.890 0.007 -0.004", "Si -1.951 3.365 -0.004", "Si 1.936 -1.117 -3.220", "Si -1.936 -1.117 -3.220", "Si -0.001 2.236 -3.220", "Si 1.956 -1.129 3.204", "Si -1.955 -1.130 3.205", "Si 0.000 2.258 3.206"], "at_the_reference": ["Bi 0.000 0.000 0.000", "Si -2.126 -1.228 -0.906", "Si 2.126 -1.228 -0.906", "Si 0.000 2.456 -0.906", "Si 0.000 -0.001 2.626", "Si 1.951 3.364 -0.011", "Si 3.889 0.007 -0.011", "Si -1.952 3.363 -0.011", "Si -1.938 -3.373 -0.011", "Si 1.938 -3.373 -0.011", "Si -3.890 0.008 -0.011", "Si 0.000 2.259 3.200", "Si -1.957 -1.130 3.201", "Si 1.957 -1.130 3.200", "Si -1.942 -1.121 -3.248", "Si 1.941 -1.122 -3.249", "Si -0.001 2.241 -3.248", "Si -0.001 -0.001 -3.973"]}, "run_times": ["r²SCAN relaxation of the perfect crystal, in VASP (4 atoms): 144 s on 16 vCPUs (AMD EPYC).", "r²SCAN relaxation of a fault, with single points of it and of the perfect crystal, in VASP (20 atoms): 182 s on 32 vCPUs (AMD EPYC).", "a search of a guest's sites and forms on the learned potential PET-MAD (240 atoms): 119 s on 16 vCPUs (AMD EPYC).", "r²SCAN runs of the wide cell without a guest, in VASP, 2 runs (240 atoms): 585 to 2,358 s each on 32 vCPUs (AMD EPYC).", "r²SCAN relaxation and single point of a guest at one site, in VASP, 6 runs (240 atoms): 1,951 to 2,970 s each on 32 vCPUs (AMD EPYC).", "HSE06 single points on r²SCAN's structures, in VASP, 3 runs (240 atoms): 1,698 to 2,474 s each on 32 vCPUs (AMD EPYC, Intel Xeon).", "PBEsol search for the perfect crystal's volume, in VASP (4 atoms): 27 s on 16 vCPUs (AMD EPYC).", "PBEsol single points on r²SCAN's structures, in VASP, 3 runs (240 atoms): 365 to 510 s each on 32 vCPUs (AMD EPYC)."]}